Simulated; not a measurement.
{"material": "F-43m TbNiSb(110) on Pmn2₁ AgCd₂GaS₄(100)", "family": "junctions of semiconductors and insulators", "design": {"substrate": "AgCd2GaS4", "film": "TbNiSb", "fit": 1}, "method": "One abrupt interface between two stoichiometric slabs in vacuum, at 0 K, with the film strained to the substrate. Indices are on the axes of each space group's standard setting. Each crystal was relaxed beforehand in r²SCAN+rVV10 in VASP. The learned potential PET-MAD ranked its faces and endings, and with D3 chose the arrangement, and but for magnetic metals and some other magnets set the film's thinning and inner displacements and each slab's far face, which DFT holds as they are. r²SCAN+rVV10 in our DFT code (PAW, 480 eV, dipole correction) relaxed up to 6 Å on each side of the interface, and the same atoms of each slab alone, for up to three pairs of endings. The values are those of the pair with the highest work of separation less the cost of its two cuts, which is the potential's less what the bare slabs gain in DFT. Band edges are those of the unstrained bulk crystals in HSE06, plus any spin–orbit shift from r²SCAN in VASP, lined up by the atoms' potentials in each slab's middle, and followed to the interface along any field there.", "check_against_measurements": {"summary": "The valence offsets were compared with published measurements on 103 pairs, whatever face was measured, and the conduction offsets on 40, many of them derived from measured gaps. They were 0.91 and 0.93 eV off (root mean square). Half of the valence offsets were within 0.38 eV, but 19 missed by over 1 eV, and the worst by 3.9 eV. Sorted afterwards, those with a face that is said to be made neutral by a partly filled plane, or with a warning of a field, did no better than predicting no change, and those with a gap of over 6 eV were about 1.2 eV off. The work and the dipole are unchecked. About a fifth of the library was added after this comparison: most of its magnets, ordered alloys and semimetals, every crystal of over 24 atoms, and those with Pr, Nd or a noble gas.", "properties": {"valence offset": {"bar": "missed, with a mean error in a change of 0.92 eV, against a bar of 0.35 and 1.76 for predicting no change", "least_change_taken_as_resolved": "0.95 eV"}, "conduction offset": {"bar": "missed, with a mean error in a change of 0.70 eV, against a bar of 0.35 and 1.42 for predicting no change", "least_change_taken_as_resolved": "0.95 eV"}}}, "known_limit": "Where our DFT code holds a lanthanide's 4f shell in the core, it uses pslibrary's PAW files with an added f projector. That projector was set by agreement with VASP, so a repeat in VASP isn't wholly independent.", "warnings": ["The 4f electrons of Tb are held in the core, as for a trivalent atom, by pslibrary's PAW files with an added f projector that was set by agreement with VASP.", "Nothing tests how far the two crystals would react in time, or whether this interface could be grown. Other faces, endings or oxygen contents can give very different values."], "caution": "Some of these results are doubtful; see the notes after them.", "substrate": {"formula": "AgCd2GaS4", "space_group": "Pmn2_1", "lattice_lengths_A": [8.135, 6.902, 6.609], "face": "(100)", "cells_in_the_ending": 1, "outer_planes_before_relaxing": "AgGaS₂, Cd₂S₂ at 2.0 Å", "on_the_relaxed_bare_face": "each element's outermost atom lies at a depth of 0.0 Å for S, 0.7 Å for Ag, 0.7 Å for Ga and 2.1 Å for Cd", "hse06_gap_eV": 2.23, "r2scan_rvv10_gap_without_spin_orbit_coupling_eV": 1.56, "spin_orbit_coupling_included": true, "bare_ionisation_energy_eV": 6.6, "bare_electron_affinity_eV": 4.38}, "film": {"formula": "TbNiSb", "space_group": "F-43m", "lattice_lengths_A": [6.316, 6.316, 6.316], "face": "(110)", "cells_in_the_ending": 1, "outer_planes_before_relaxing": "TbNiSb, TbNiSb at 2.2 Å", "on_the_relaxed_bare_face": "each element's outermost atom lies at a depth of 0.0 Å for Sb, 0.1 Å for Tb and 0.3 Å for Ni", "note": "The lattice lengths are the unstrained crystal's, and the bare levels the strained film's.", "hse06_gap_eV": 0.45, "r2scan_rvv10_gap_without_spin_orbit_coupling_eV": 0.43, "spin_orbit_coupling_included": true, "bare_ionisation_energy_eV": 3.96, "bare_electron_affinity_eV": 3.52}, "fit": "3 cells of TbNiSb(110) on 2 of AgCd₂GaS₄(100), with [001] along [001], in 91.2 Å² and 186 atoms; the film is strained by +4.6% and +3.0% in the plane and −2.2% along its normal", "values": {"valence_offset_eV": 1.58, "conduction_offset_eV": -0.2, "work_of_separation_J_per_m2": 1.49, "shortest_distance_across_A": 2.25, "interface_dipole_eV": -1.06, "alignment": "straddling (type I), with the lower conduction edge in TbNiSb and the higher valence edge in TbNiSb"}, "standard_errors": {}, "definitions": {"valence_offset_eV": "The film's valence edge less the substrate's.", "conduction_offset_eV": "The film's conduction edge less the substrate's.", "work_of_separation_J_per_m2": "The energy to part the interface into two relaxed slabs, with the film still strained.", "shortest_distance_across_A": "The shortest distance between an atom of the substrate and one of the film.", "interface_dipole_eV": "How far joining raises the film's levels against the substrate's, from where a common vacuum level puts them."}, "search": ["the learned potential PET-MAD, with D3's dispersion, relaxed 32 placings of 2 pairs of endings, and has a work of separation of 1.50 J/m² for this one", "AgCd₂GaS₄ ends, before relaxing and in one cell of its face, in AgGaS₂, Cd₂S₂ at 2.0 Å", "TbNiSb ends, before relaxing and in one cell of its face, in TbNiSb, TbNiSb at 2.2 Å", "the potential has no spin, and was given Y in place of Tb"], "other_endings": ["in the same DFT with AgCd₂GaS₄ ending in Cd₂S₂, AgGaS₂ at 2.2 Å, which ranks 0.15 J/m² behind: valence offset +1.36 eV, conduction offset −0.42 eV, dipole −1.25 eV and work of separation 1.33 J/m², with a bare ionisation energy of 6.57 eV for AgCd₂GaS₄ and Ni–S nearest across (its joined cell's furthest atom, of S, moved 1.74 Å; less sure, for next to no gap in the joined cell and a rearranged joined cell)"], "bonding": "shortest distance across 2.25 Å (Ni–Ga, the film's atom first); contacts within 1.17 times their covalent radii and 0.7 Å of both atoms' shortest: Ni–Ga 2.2 per nm² at 2.25–2.44 Å, Ni–S 2.2 per nm² at 2.30–2.38 Å, Sb–Ag 3.3 per nm² at 2.69–2.87 Å, Tb–S 6.6 per nm² at 2.70–2.99 Å, Ni–Ag 1.1 per nm² at 2.73 Å, Tb–Ga 1.1 per nm² at 3.01 Å, Tb–Ag 2.2 per nm² at 3.22–3.39 Å", "structure": {"cell_A": [[6.609, 0.0, 0.0], [0.0, 13.805, 0.0], [0.0, 0.0, 57.6]], "symbols": "S Cd Cd S Ag Ga S S S Cd Cd S Ag Ga S S S Cd Cd S Ag Ga S S S Cd Cd S Ag Ga S S S Cd Cd S Ag Ga S S S Cd Cd S Ag Ga S S S Cd Cd S Ag Ga S S S Cd Cd S Ag Ga S S S Cd Cd S Ag Ga S S S Cd Cd S Ag Ga S S S Cd Cd S Ag Ga S S S Cd Cd S Ag Ga S S Tb Ni Sb Tb Ni Sb Tb Ni Sb Tb Ni Sb Tb Ni Sb Tb Ni Sb Tb Ni Sb Tb Ni Sb Tb Ni Sb Tb Ni Sb Tb Ni Sb Tb Ni Sb Tb Ni Sb Tb Ni Sb Tb Ni Sb Tb Ni Sb Tb Ni Sb Tb Ni Sb Tb Ni Sb Tb Ni Sb Tb Ni Sb Tb Ni Sb Tb Ni Sb Tb Ni Sb Tb Ni Sb Tb Ni Sb Tb Ni Sb Tb Ni Sb Tb Ni Sb Tb Ni Sb", "substrate_atoms": 96, "positions_from_the_learned_potential_A": [[2.68, 4.9, 6.51], [3.54, 2.83, 7.44], [0.46, 4.5, 7.36], [5.94, 2.27, 7.07], [3.23, 5.63, 8.85], [0.04, 1.25, 8.95], [5.84, 6.01, 8.96], [2.34, 1.21, 8.94], [5.89, 2.26, 10.86], [0.03, 4.69, 10.97], [3.35, 2.22, 11.02], [2.58, 4.65, 11.12], [0.01, 1.11, 13.02], [3.32, 5.69, 13.02], [2.54, 0.93, 13.02], [5.59, 5.68, 13.02], [2.57, 4.67, 14.92], [3.33, 2.24, 15.04], [0.03, 4.66, 15.08], [5.87, 2.24, 15.2], [3.31, 5.79, 17.09], [0.01, 1.21, 17.09], [5.85, 5.97, 17.09], [2.29, 1.23, 17.09], [5.87, 2.24, 18.99], [0.03, 4.66, 19.1], [3.33, 2.24, 19.15], [2.57, 4.67, 19.26], [0.01, 1.11, 21.16], [3.32, 5.69, 21.16], [2.54, 0.93, 21.16], [5.59, 5.68, 21.16], [2.57, 4.67, 23.06], [3.33, 2.24, 23.17], [0.03, 4.66, 23.22], [5.87, 2.24, 23.33], [3.4, 6.04, 24.99], [6.59, 1.22, 25.22], [5.89, 6.01, 25.25], [2.25, 1.2, 25.18], [5.83, 2.23, 27.11], [6.42, 4.72, 27.37], [3.34, 2.54, 26.93], [2.34, 4.86, 27.18], [6.58, 1.17, 29.37], [2.73, 4.72, 29.37], [2.73, 1.34, 29.17], [5.1, 4.84, 29.52], [2.68, 11.8, 6.51], [3.54, 9.73, 7.44], [0.46, 11.41, 7.36], [5.94, 9.18, 7.07], [3.23, 12.54, 8.85], [0.04, 8.15, 8.95], [5.84, 12.91, 8.96], [2.34, 8.11, 8.94], [5.89, 9.16, 10.86], [0.03, 11.6, 10.97], [3.35, 9.12, 11.02], [2.58, 11.56, 11.12], [0.01, 8.01, 13.02], [3.32, 12.59, 13.02], [2.54, 7.83, 13.02], [5.59, 12.58, 13.02], [2.57, 11.57, 14.92], [3.33, 9.15, 15.04], [0.03, 11.56, 15.08], [5.87, 9.14, 15.2], [3.31, 12.69, 17.09], [0.01, 8.12, 17.09], [5.85, 12.88, 17.09], [2.29, 8.13, 17.09], [5.87, 9.14, 18.99], [0.03, 11.56, 19.1], [3.33, 9.15, 19.15], [2.57, 11.57, 19.26], [0.01, 8.01, 21.16], [3.32, 12.59, 21.16], [2.54, 7.83, 21.16], [5.59, 12.58, 21.16], [2.57, 11.57, 23.06], [3.33, 9.15, 23.17], [0.03, 11.56, 23.22], [5.87, 9.14, 23.33], [3.35, 12.71, 25.14], [0.04, 8.18, 25.26], [5.84, 12.87, 25.21], [2.33, 8.29, 25.36], [5.97, 9.09, 27.23], [6.47, 11.56, 27.28], [3.4, 9.36, 27.38], [2.38, 11.71, 27.27], [0.09, 9.14, 29.95], [3.08, 12.92, 29.01], [3.92, 9.1, 29.88], [5.34, 12.72, 29.21], [0.71, 4.64, 51.02], [5.64, 2.34, 50.84], [4.11, 4.64, 51.09], [3.99, 2.34, 48.86], [2.36, 4.64, 48.87], [0.73, 2.34, 48.87], [0.7, 4.64, 46.68], [5.7, 2.34, 46.67], [4.03, 4.64, 46.67], [4.0, 2.34, 44.49], [2.39, 4.65, 44.49], [0.72, 2.34, 44.49], [0.7, 4.64, 42.31], [5.7, 2.34, 42.31], [4.03, 4.64, 42.3], [4.0, 2.34, 40.12], [2.39, 4.65, 40.12], [0.72, 2.34, 40.12], [0.7, 4.64, 37.94], [5.7, 2.34, 37.94], [4.03, 4.64, 37.94], [3.96, 2.32, 35.75], [2.4, 4.64, 35.79], [0.67, 2.32, 35.77], [0.61, 4.67, 33.71], [5.62, 2.34, 33.58], [3.97, 4.62, 33.58], [4.2, 2.58, 31.12], [2.27, 4.65, 31.56], [0.8, 2.43, 31.62], [0.71, 9.24, 51.02], [5.64, 6.94, 50.84], [4.11, 9.24, 51.09], [3.99, 6.94, 48.86], [2.36, 9.24, 48.87], [0.73, 6.94, 48.87], [0.7, 9.25, 46.68], [5.7, 6.95, 46.67], [4.03, 9.24, 46.67], [4.0, 6.94, 44.49], [2.39, 9.25, 44.49], [0.72, 6.94, 44.49], [0.7, 9.25, 42.31], [5.7, 6.95, 42.31], [4.03, 9.24, 42.3], [4.0, 6.94, 40.12], [2.39, 9.25, 40.12], [0.72, 6.94, 40.12], [0.7, 9.25, 37.94], [5.7, 6.95, 37.94], [4.03, 9.24, 37.94], [4.0, 6.94, 35.77], [2.43, 9.26, 35.78], [0.71, 6.96, 35.8], [0.69, 9.26, 33.64], [5.69, 6.97, 33.6], [4.05, 9.18, 33.59], [4.26, 6.82, 31.24], [2.39, 9.18, 31.52], [0.94, 6.94, 31.54], [0.71, 0.04, 51.02], [5.64, 11.54, 50.84], [4.11, 0.04, 51.09], [3.99, 11.54, 48.86], [2.36, 0.04, 48.87], [0.73, 11.55, 48.87], [0.7, 0.04, 46.68], [5.7, 11.55, 46.67], [4.03, 0.04, 46.67], [4.0, 11.55, 44.49], [2.39, 0.04, 44.49], [0.72, 11.55, 44.49], [0.7, 0.04, 42.31], [5.7, 11.55, 42.31], [4.03, 0.04, 42.3], [4.0, 11.55, 40.12], [2.39, 0.04, 40.12], [0.72, 11.55, 40.12], [0.7, 0.04, 37.94], [5.7, 11.55, 37.94], [4.03, 0.04, 37.94], [4.04, 11.57, 35.71], [2.4, 0.02, 35.73], [0.75, 11.56, 35.78], [0.73, 0.03, 33.54], [5.79, 11.58, 33.59], [4.05, 0.1, 33.4], [4.32, 11.39, 31.33], [2.28, 0.07, 31.1], [1.09, 11.48, 31.44]], "relaxed_positions_A": [[2.68, 4.9, 6.51], [3.54, 2.83, 7.44], [0.46, 4.5, 7.36], [5.94, 2.27, 7.07], [3.23, 5.63, 8.85], [0.04, 1.25, 8.95], [5.84, 6.01, 8.96], [2.34, 1.21, 8.94], [5.89, 2.26, 10.86], [0.03, 4.69, 10.97], [3.35, 2.22, 11.02], [2.58, 4.65, 11.12], [0.01, 1.11, 13.02], [3.32, 5.69, 13.02], [2.54, 0.93, 13.02], [5.59, 5.68, 13.02], [2.57, 4.67, 14.92], [3.33, 2.24, 15.04], [0.03, 4.66, 15.08], [5.87, 2.24, 15.2], [3.31, 5.79, 17.09], [0.01, 1.21, 17.09], [5.85, 5.97, 17.09], [2.29, 1.23, 17.09], [5.87, 2.24, 18.99], [0.03, 4.66, 19.1], [3.33, 2.24, 19.15], [2.57, 4.67, 19.26], [0.01, 1.11, 21.16], [3.32, 5.69, 21.16], [2.54, 0.93, 21.16], [5.59, 5.68, 21.16], [2.57, 4.67, 23.06], [3.33, 2.24, 23.17], [0.03, 4.66, 23.22], [5.87, 2.24, 23.33], [3.4, 6.0, 25.05], [6.59, 1.2, 25.21], [5.9, 6.01, 25.24], [2.25, 1.18, 25.17], [5.84, 2.25, 27.07], [6.48, 4.74, 27.37], [3.35, 2.49, 26.96], [2.4, 4.82, 27.19], [6.51, 1.27, 29.36], [2.86, 4.75, 29.4], [2.68, 1.33, 29.2], [5.21, 4.84, 29.53], [2.68, 11.8, 6.51], [3.54, 9.73, 7.44], [0.46, 11.41, 7.36], [5.94, 9.18, 7.07], [3.23, 12.54, 8.85], [0.04, 8.15, 8.95], [5.84, 12.91, 8.96], [2.34, 8.11, 8.94], [5.89, 9.16, 10.86], [0.03, 11.6, 10.97], [3.35, 9.12, 11.02], [2.58, 11.56, 11.12], [0.01, 8.01, 13.02], [3.32, 12.59, 13.02], [2.54, 7.83, 13.02], [5.59, 12.58, 13.02], [2.57, 11.57, 14.92], [3.33, 9.15, 15.04], [0.03, 11.56, 15.08], [5.87, 9.14, 15.2], [3.31, 12.69, 17.09], [0.01, 8.12, 17.09], [5.85, 12.88, 17.09], [2.29, 8.13, 17.09], [5.87, 9.14, 18.99], [0.03, 11.56, 19.1], [3.33, 9.15, 19.15], [2.57, 11.57, 19.26], [0.01, 8.01, 21.16], [3.32, 12.59, 21.16], [2.54, 7.83, 21.16], [5.59, 12.58, 21.16], [2.57, 11.57, 23.06], [3.33, 9.15, 23.17], [0.03, 11.56, 23.22], [5.87, 9.14, 23.33], [3.34, 12.69, 25.18], [0.05, 8.18, 25.26], [5.84, 12.86, 25.21], [2.35, 8.29, 25.35], [5.99, 9.07, 27.23], [6.49, 11.53, 27.27], [3.45, 9.34, 27.38], [2.41, 11.68, 27.31], [-0.04, 9.15, 30.24], [3.14, 12.96, 28.99], [3.94, 9.1, 29.91], [5.4, 12.76, 29.18], [0.68, 4.64, 51.03], [5.6, 2.33, 50.85], [4.08, 4.64, 51.11], [3.96, 2.34, 48.87], [2.33, 4.64, 48.88], [0.7, 2.34, 48.89], [0.67, 4.64, 46.69], [5.66, 2.34, 46.69], [3.99, 4.64, 46.69], [3.97, 2.34, 44.5], [2.36, 4.64, 44.5], [0.69, 2.34, 44.5], [0.67, 4.64, 42.32], [5.66, 2.34, 42.32], [3.99, 4.64, 42.32], [3.97, 2.34, 40.14], [2.36, 4.64, 40.14], [0.69, 2.34, 40.13], [0.67, 4.64, 37.95], [5.66, 2.34, 37.95], [3.99, 4.64, 37.95], [3.95, 2.32, 35.76], [2.36, 4.63, 35.81], [0.66, 2.32, 35.79], [0.57, 4.66, 33.71], [5.62, 2.33, 33.6], [3.93, 4.63, 33.6], [4.2, 2.57, 31.18], [2.25, 4.66, 31.57], [0.78, 2.42, 31.62], [0.68, 9.24, 51.03], [5.6, 6.93, 50.85], [4.08, 9.24, 51.11], [3.96, 6.94, 48.87], [2.33, 9.24, 48.88], [0.7, 6.94, 48.89], [0.67, 9.24, 46.69], [5.66, 6.94, 46.69], [3.99, 9.24, 46.69], [3.97, 6.94, 44.5], [2.36, 9.24, 44.5], [0.69, 6.94, 44.5], [0.67, 9.24, 42.32], [5.66, 6.94, 42.32], [3.99, 9.24, 42.32], [3.97, 6.94, 40.14], [2.36, 9.24, 40.14], [0.69, 6.94, 40.13], [0.67, 9.24, 37.95], [5.66, 6.94, 37.95], [3.99, 9.24, 37.95], [3.96, 6.92, 35.79], [2.39, 9.26, 35.79], [0.68, 6.96, 35.82], [0.62, 9.25, 33.67], [5.64, 6.96, 33.62], [3.98, 9.18, 33.62], [4.24, 6.8, 31.28], [2.35, 9.19, 31.57], [0.94, 6.92, 31.6], [0.68, 0.04, 51.03], [5.6, 11.54, 50.85], [4.08, 0.04, 51.11], [3.96, 11.54, 48.87], [2.33, 0.04, 48.88], [0.7, 11.54, 48.89], [0.67, 0.04, 46.69], [5.66, 11.54, 46.69], [3.99, 0.04, 46.69], [3.97, 11.54, 44.5], [2.36, 0.04, 44.5], [0.69, 11.54, 44.5], [0.67, 0.04, 42.32], [5.66, 11.54, 42.32], [3.99, 0.04, 42.32], [3.97, 11.54, 40.14], [2.36, 0.04, 40.14], [0.69, 11.54, 40.13], [0.67, 0.04, 37.95], [5.66, 11.54, 37.95], [3.99, 0.04, 37.95], [4.01, 11.57, 35.72], [2.37, 0.02, 35.76], [0.73, 11.56, 35.79], [0.71, 0.04, 33.56], [5.74, 11.59, 33.57], [4.05, 0.09, 33.42], [4.3, 11.42, 31.31], [2.35, -0.0, 31.14], [1.05, 11.48, 31.5]], "largest_force_eV_per_A": 0.02}, "notes_on_the_results": {"warnings": ["In the slab of TbNiSb, the elements' potentials have shifted from the bulk's by amounts that differ by 0.42 eV, and their mean places its edges.", "The joined cell has rearranged, moving an atom of S in AgCd₂GaS₄ by 2.0 Å, and another search could end elsewhere."]}, "run_times": ["structure search with the learned potential PET-MAD and D3 (186 atoms): 306 s on 16 vCPUs (AMD EPYC).", "r²SCAN+rVV10 potentials and edges of a bulk crystal in our DFT code, 2 runs (3 to 16 atoms): 6 to 10 s each on 16 vCPUs (AMD EPYC).", "HSE06 band edges of a bulk crystal in our DFT code (16 atoms): 14 s on 16 vCPUs (AMD EPYC).", "HSE06 band edges of a bulk crystal in our DFT code (3 atoms): 18 s on 16 vCPUs (AMD EPYC).", "r²SCAN+rVV10 relaxation of a slab in our DFT code, 5 runs (90 to 186 atoms): 75 to 2,210 s each on 16 vCPUs (AMD EPYC).", "r²SCAN+rVV10 single point of a slab in our DFT code, 5 runs (90 to 186 atoms): 68 to 937 s each on 16 vCPUs (AMD EPYC, Intel Xeon)."]}